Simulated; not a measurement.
{"series": "Adsorption of SiCl4 on bixbyite In₂O₃(111), beyond DFT", "what_changes": "how the surface is ended", "about": "These values are gathered from the members' own records, and the series may have further members that aren't given here. A pair of members is compared in the methods that have both. The methods disagree on it if two put it in opposite orders, each by more than any stated margin, and it's otherwise too close to tell if one is within that margin. Signs are counted likewise. A percentage is null where the mean size is within the margin. Agreement between methods doesn't show that they're right.", "quantities": [{"quantity": "adsorption energy, in eV", "methods_and_checks": ["Plane-wave PAW DFT, with one adsorbate in a periodic slab's cell. A learned potential proposed the poses, r²SCAN+rVV10 relaxed the best, and the other functionals took its lowest structure, which they relaxed again on metals and left as it was elsewhere, so another form may be lower in them. Each value is for the lowest structure found in which the adsorbate stays whole, counted from the clean slab and the free adsorbate, and is negative for binding. A member that reacted in every start, or in effect in its lowest structure, is missing. Reactions weren't searched for and no barrier was calculated, so a member with no remark on a lower product may be only metastable too. Members can also differ in their cell, as each one's coverage shows, and unlike surfaces in their slab's thickness and in how fully they're ended. The methods beyond DFT are single points on r²SCAN+rVV10's structures. The RPA takes the whole slab and PBEsol's orbitals, and rSE adds renormalised single excitations. A CCSD(T)-corrected value is RPA+rSE's on the slab, or failing that r²SCAN+rVV10's, plus CCSD(T)'s difference from it on a capped cluster."], "members": [{"member": "bare bixbyite In₂O₃(111)", "note": "0.6 per nm²; Cl partly bonded to the surface's In at 3.10 Å; the search also met a lower product of a reaction, at -3.28 eV in r²SCAN+rVV10; in r²SCAN+rVV10 its class is unchecked against measurements; in RPA+rSE its class is unchecked against measurements", "RPA+rSE": -0.69, "RPA": -0.52, "r²SCAN+rVV10": -0.73, "rev-vdW-DF2": -0.53, "RPBE-D3": -0.54, "HSE06-D3": -0.84, "ωB97M-V": -0.77}, {"member": "fluorinated bixbyite In₂O₃(111), with 3.4 bridging F per nm²", "note": "0.6 per nm²; Si bonded to the surface's F at 1.64 Å, with 2 In–F bonds of the slab opened; the search also met a lower product of a reaction, at -1.98 eV in r²SCAN+rVV10; in r²SCAN+rVV10 its class is unchecked against measurements; in RPA+rSE its class is unchecked against measurements", "RPA+rSE": -0.88, "RPA": -0.72, "r²SCAN+rVV10": -1.08, "rev-vdW-DF2": -0.68, "RPBE-D3": -0.37, "HSE06-D3": -1.17, "ωB97M-V": -1.09}, {"member": "hydroxylated bixbyite In₂O₃(111), with 3.4 bridging OH per nm²", "note": "0.6 per nm²; Si bonded to the surface's O at 1.62 Å, hydrogen-bonded, with 1 Si–Cl bond much stretched, with 1 In–O bond of the slab opened; the search also met a lower product of a reaction, at -2.89 eV in r²SCAN+rVV10; in r²SCAN+rVV10 its class is unchecked against measurements; its own record has a doubt; in RPA+rSE its class is unchecked against measurements", "RPA+rSE": -1.31, "RPA": -1.14, "r²SCAN+rVV10": -1.51, "rev-vdW-DF2": -1.19, "RPBE-D3": -1.05, "HSE06-D3": -1.73, "ωB97M-V": -1.55}], "agreement": {"margin": 0.05, "all methods": {"on_each_member's_sign": {"agree": 3, "disagree": 0}, "on_each_pair's_order": {"agree": 2, "disagree": 1}}, "RPA against RPA+rSE": {"on_each_member's_sign": {"agree": 3, "disagree": 0}, "on_each_pair's_order": {"agree": 3, "disagree": 0}, "mean_difference": 0.167, "mean_absolute_difference_as_percent_of_the_mean_size": 17.4, "mean_absolute_difference_in_changes_between_members_as_percent_of_their_mean_size": 1.6}, "r²SCAN+rVV10 against RPA+rSE": {"on_each_member's_sign": {"agree": 3, "disagree": 0}, "on_each_pair's_order": {"agree": 3, "disagree": 0}, "mean_difference": -0.147, "mean_absolute_difference_as_percent_of_the_mean_size": 15.3, "mean_absolute_difference_in_changes_between_members_as_percent_of_their_mean_size": 25.8}, "rev-vdW-DF2 against RPA+rSE": {"on_each_member's_sign": {"agree": 3, "disagree": 0}, "on_each_pair's_order": {"agree": 3, "disagree": 0}, "mean_difference": 0.16, "mean_absolute_difference_as_percent_of_the_mean_size": 16.7, "mean_absolute_difference_in_changes_between_members_as_percent_of_their_mean_size": 12.9}, "RPBE-D3 against RPA+rSE": {"on_each_member's_sign": {"agree": 3, "disagree": 0}, "on_each_pair's_order": {"agree": 2, "disagree": 1}, "mean_difference": 0.307, "mean_absolute_difference_as_percent_of_the_mean_size": 31.9, "mean_absolute_difference_in_changes_between_members_as_percent_of_their_mean_size": 58.1}, "HSE06-D3 against RPA+rSE": {"on_each_member's_sign": {"agree": 3, "disagree": 0}, "on_each_pair's_order": {"agree": 3, "disagree": 0}, "mean_difference": -0.287, "mean_absolute_difference_as_percent_of_the_mean_size": 29.9, "mean_absolute_difference_in_changes_between_members_as_percent_of_their_mean_size": 43.5}, "ωB97M-V against RPA+rSE": {"on_each_member's_sign": {"agree": 3, "disagree": 0}, "on_each_pair's_order": {"agree": 3, "disagree": 0}, "mean_difference": -0.177, "mean_absolute_difference_as_percent_of_the_mean_size": 18.4, "mean_absolute_difference_in_changes_between_members_as_percent_of_their_mean_size": 25.8}}}]}